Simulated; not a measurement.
{"formula": "La2MnGa10", "space_group": "I4/mmm", "property": "magnetic ground state among collinear orders", "method": {"name": "r²SCAN", "program": "dft", "known_error": "On metals of V to Ni other than oxides and halides in our tests, it told rightly whether a magnet has a net moment or is an antiferromagnet in 82 of 96, made strong magnets' net moments 14% too large on average, and gave moments to 13 of 22 that have no magnetic order. Its competing phases and elements may have used any of our builds. Put on one zero, their energies agreed within 0.13 meV per atom in nine of ten, but about one magnetic run in fifty ended in another state."}, "notes": ["The moments are spins alone, and a site's is that within a sphere whose radius is about 0.4 of its atom's shortest bond.", "A label such as Ga4 counts that element's sites, in the structure's order.", "Moments that are too large can reverse the polarisation's sign, as they do in iron.", "In our tests r²SCAN made most magnetic metals' net moments too large, a few by over half. A weak moment can be several times too large, and even a large one may not be real."], "caution": "Some of these results are doubtful; see the notes after them.", "structure": {"cell": {"a": 4.342, "c": 26.897}, "sites": [["La", "4e", 0, 0, 0.1458], ["Mn", "2a", 0, 0, 0], ["Ga", "4d", 0, 0.5, 0.25], ["Ga", "4e", 0, 0, 0.3022], ["Ga", "4e", 0, 0, 0.3932], ["Ga", "8g", 0, 0.5, 0.052]], "relaxed_in": "r²SCAN", "starting_structure": "a guess, made by putting other elements into another crystal's structure, and relaxing or resizing it with learned potentials"}, "values": {"magnetic_order": "ferromagnetic", "kind_of_order_is_decided_in_this_method": false, "net_moment_μB_per_formula_unit": 2.75, "magnetisation_T": 0.13, "site_moments_μB": {"La": -0.06, "Mn": 3.09, "Ga4": -0.04}, "spin_polarisation_at_fermi_level_percent": -36, "list_of_orders": [{"order": "parallel spins", "energy_meV_per_magnetic_atom": 0}, {"order": "spins opposed in none of the Mn–Mn pairs at 4.34 Å and all at 13.79 Å", "energy_meV_per_magnetic_atom": 7.5}, {"order": "spins opposed in 1/4 of the Mn–Mn pairs at 4.34 Å and 1/4 at 13.79 Å", "energy_meV_per_magnetic_atom": 14.4}, {"order": "spins opposed in half of the Mn–Mn pairs at 4.34 Å and half at 13.79 Å", "energy_meV_per_magnetic_atom": 17.8}, {"order": "spins opposed in all of the Mn–Mn pairs at 4.34 Å and half at 13.79 Å", "energy_meV_per_magnetic_atom": 25}]}, "ground_state": {"method": "r²SCAN", "program": "dft", "energy_above_hull_meV_per_atom": 12}, "notes_on_the_results": {"notes": ["By their coarse meshes of k-points, the list's energies can be several meV off.", "The polarisation is averaged over about 0.1 eV, and is negative since it favours the minority spin.", "The magnetic order is undecided, since the lowest states are too close to rank with confidence. One of them has opposed spins and no net moment, and the values are for another.", "This is the lowest state found from five collinear starts. The list's distances and energies, per Mn, are from rougher runs with fewer k-points, on the structure relaxed from parallel spins. With the full k-points, and relaxed only where that promised a gain, the best other state of short period lies 3.9 meV per Mn higher. An order that turns over less often, as with two layers up and two down, or unevenly, as with one spin in four, lies closer to parallel spins, at +1.4 meV per Mn with the full k-points, but isn't counted as the best other state."]}}